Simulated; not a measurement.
{"material": "P6₃/mmc WSe₂(0001) on Fm-3m Mg₂Sn(111)", "family": "junctions of semiconductors and insulators", "design": {"substrate": "Mg2Sn", "film": "WSe2", "fit": 1}, "method": "One abrupt interface between two stoichiometric slabs in vacuum, at 0 K, with the film strained to the substrate. Indices are on the axes of each space group's standard setting. Each crystal was relaxed beforehand in r²SCAN+rVV10 in VASP. The learned potential PET-MAD ranked its faces and endings, and with D3 chose the arrangement, and but for magnetic metals and some other magnets set the film's thinning and inner displacements and each slab's far face, which DFT holds as they are. r²SCAN+rVV10 in our DFT code (PAW, 480 eV, dipole correction) relaxed up to 6 Å on each side of the interface, and the same atoms of each slab alone, for up to three pairs of endings. The values are those of the pair with the highest work of separation less the cost of its two cuts, which is the potential's less what the bare slabs gain in DFT. Band edges are those of the unstrained bulk crystals in HSE06, plus any spin–orbit shift from r²SCAN in VASP, lined up by the atoms' potentials in each slab's middle, and followed to the interface along any field there.", "check_against_measurements": {"summary": "The valence offsets were compared with published measurements on 103 pairs, whatever face was measured, and the conduction offsets on 40, many of them derived from measured gaps. They were 0.91 and 0.93 eV off (root mean square). Half of the valence offsets were within 0.38 eV, but 19 missed by over 1 eV, and the worst by 3.9 eV. Sorted afterwards, those with a face that is said to be made neutral by a partly filled plane, or with a warning of a field, did no better than predicting no change, and those with a gap of over 6 eV were about 1.2 eV off. The work and the dipole are unchecked. About a fifth of the library was added after this comparison: most of its magnets, ordered alloys and semimetals, every crystal of over 24 atoms, and those with Pr, Nd or a noble gas.", "properties": {"valence offset": {"bar": "missed, with a mean error in a change of 0.92 eV, against a bar of 0.35 and 1.76 for predicting no change", "least_change_taken_as_resolved": "0.95 eV"}, "conduction offset": {"bar": "missed, with a mean error in a change of 0.70 eV, against a bar of 0.35 and 1.42 for predicting no change", "least_change_taken_as_resolved": "0.95 eV"}}}, "known_limit": "Our DFT code often warns that a k-mesh, which is shifted off Γ, lacks the crystal's symmetry. For 107 bulk crystals with that warning, the HSE06 gaps were within 0.1 eV of VASP's. Its effect on the slabs is untested.", "warnings": ["Nothing tests how far the two crystals would react in time, or whether this interface could be grown. Other faces, endings or oxygen contents can give very different values."], "caution": "Some of these results are doubtful; see the notes after them.", "substrate": {"formula": "Mg2Sn", "space_group": "Fm-3m", "lattice_lengths_A": [6.737, 6.737, 6.737], "face": "(111)", "cells_in_the_ending": 1, "outer_planes_before_relaxing": "Mg, Sn at 1.0 Å, Mg at 1.9 Å", "on_the_relaxed_bare_face": "each element's outermost atom lies at a depth of 0.0 Å for Mg and 0.6 Å for Sn", "hse06_gap_eV": 0.04, "r2scan_rvv10_gap_without_spin_orbit_coupling_eV": 0.2, "spin_orbit_coupling_included": true, "bare_ionisation_energy_eV": 3.21, "bare_electron_affinity_eV": 3.17}, "film": {"formula": "WSe2", "space_group": "P6_3/mmc", "lattice_lengths_A": [3.299, 3.299, 13.083], "face": "(0001)", "cells_in_the_ending": 1, "outer_planes_before_relaxing": "Se, W at 1.7 Å", "on_the_relaxed_bare_face": "each element's outermost atom lies at a depth of 0.0 Å for Se and 1.7 Å for W", "note": "The lattice lengths are the unstrained crystal's, and the bare levels the strained film's.", "hse06_gap_eV": 1.42, "r2scan_rvv10_gap_without_spin_orbit_coupling_eV": 1.12, "spin_orbit_coupling_included": true, "bare_ionisation_energy_eV": 4.92, "bare_electron_affinity_eV": 3.51}, "fit": "9 cells of WSe₂(0001) on 4 of Mg₂Sn(111), with [2-1-10] along [10-1], in 78.6 Å² and 180 atoms; the film is strained by −3.7% and −3.7% in the plane and +2.4% along its normal", "values": {"valence_offset_eV": -1.08, "conduction_offset_eV": 0.29, "work_of_separation_J_per_m2": 0.4, "shortest_distance_across_A": 2.93, "interface_dipole_eV": 0.63, "alignment": "straddling (type I), with the lower conduction edge in Mg₂Sn and the higher valence edge in Mg₂Sn"}, "standard_errors": {}, "definitions": {"valence_offset_eV": "The film's valence edge less the substrate's.", "conduction_offset_eV": "The film's conduction edge less the substrate's.", "work_of_separation_J_per_m2": "The energy to part the interface into two relaxed slabs, with the film still strained.", "shortest_distance_across_A": "The shortest distance between an atom of the substrate and one of the film.", "interface_dipole_eV": "How far joining raises the film's levels against the substrate's, from where a common vacuum level puts them."}, "search": ["the learned potential PET-MAD, with D3's dispersion, relaxed 32 placings, and has a work of separation of 0.56 J/m² for this one", "Mg₂Sn ends, before relaxing and in one cell of its face, in Mg, Sn at 1.0 Å, Mg at 1.9 Å", "WSe₂ ends, before relaxing and in one cell of its face, in Se, W at 1.7 Å"], "other_endings": [], "bonding": "shortest distance across 2.93 Å (Se–Mg, the film's atom first); contacts within 1.17 times their covalent radii and 0.7 Å of both atoms' shortest: Se–Mg 3.8 per nm² at 2.93–2.95 Å", "structure": {"cell_A": [[9.528, 0.0, 0.0], [-4.764, 8.252, 0.0], [0.0, 0.0, 61.44]], "symbols": "Mg Sn Mg Mg Sn Mg Mg Sn Mg Mg Sn Mg Mg Sn Mg Mg Sn Mg Mg Sn Mg Mg Sn Mg Mg Sn Mg Mg Sn Mg Mg Sn Mg Mg Sn Mg Mg Sn Mg Mg Sn Mg Mg Sn Mg Mg Sn Mg Mg Sn Mg Mg Sn Mg Mg Sn Mg Mg Sn Mg Mg Sn Mg Mg Sn Mg Mg Sn Mg Mg Sn Mg Se W Se Se W Se Se W Se Se W Se Se W Se Se W Se Se W Se Se W Se Se W Se Se W Se Se W Se Se W Se Se W Se Se W Se Se W Se Se W Se Se W Se Se W Se Se W Se Se W Se Se W Se Se W Se Se W Se Se W Se Se W Se Se W Se Se W Se Se W Se Se W Se Se W Se Se W Se Se W Se Se W Se Se W Se Se W Se Se W Se", "substrate_atoms": 72, "positions_from_the_learned_potential_A": [[-4.76, 8.25, 6.96], [2.38, 1.37, 7.61], [0.0, 2.75, 8.7], [2.39, 1.37, 10.58], [0.0, 2.75, 11.59], [0.0, 0.0, 12.56], [0.0, 2.75, 14.51], [0.0, 0.0, 15.48], [2.38, 1.38, 16.45], [0.0, 0.0, 18.4], [2.38, 1.38, 19.37], [0.0, 2.75, 20.34], [2.38, 1.38, 22.29], [-0.0, 2.75, 23.26], [-4.76, 8.25, 24.31], [-0.02, 2.73, 26.21], [9.52, 0.0, 27.21], [2.39, 1.42, 28.08], [-2.38, 4.13, 6.96], [-0.0, 5.5, 7.61], [-2.38, 6.87, 8.7], [0.0, 5.5, 10.58], [-2.38, 6.88, 11.59], [-2.38, 4.13, 12.56], [-2.38, 6.88, 14.51], [-2.38, 4.13, 15.48], [0.0, 5.5, 16.45], [-2.38, 4.13, 18.4], [0.0, 5.5, 19.37], [-2.38, 6.88, 20.34], [0.0, 5.5, 22.29], [-2.38, 6.88, 23.26], [-2.38, 4.13, 24.3], [-2.38, 6.87, 26.27], [7.15, 4.11, 27.21], [0.05, 5.47, 28.08], [0.0, 8.25, 6.96], [7.15, 1.37, 7.61], [4.77, 2.75, 8.7], [7.15, 1.37, 10.58], [4.76, 2.75, 11.59], [4.76, -0.0, 12.56], [4.76, 2.75, 14.51], [4.76, -0.0, 15.48], [7.15, 1.38, 16.45], [4.76, -0.0, 18.4], [7.15, 1.38, 19.37], [4.76, 2.75, 20.34], [7.15, 1.38, 22.29], [4.76, 2.75, 23.26], [0.0, 8.25, 24.3], [4.79, 2.73, 26.2], [4.78, 0.0, 27.21], [7.15, 1.37, 28.26], [2.38, 4.13, 6.96], [4.76, 5.5, 7.61], [2.38, 6.87, 8.7], [4.77, 5.5, 10.58], [2.38, 6.88, 11.59], [2.38, 4.13, 12.56], [2.38, 6.88, 14.51], [2.38, 4.13, 15.48], [4.76, 5.5, 16.45], [2.38, 4.13, 18.4], [4.76, 5.5, 19.37], [2.38, 6.88, 20.34], [4.76, 5.5, 22.29], [2.38, 6.88, 23.26], [2.38, 4.13, 24.26], [2.39, 6.9, 26.21], [2.39, 4.12, 27.1], [4.73, 5.47, 28.08], [0.83, 6.84, 54.48], [2.41, 7.76, 52.76], [0.82, 6.84, 51.05], [2.4, 7.77, 47.71], [0.81, 6.85, 45.99], [2.4, 7.77, 44.28], [0.82, 6.85, 41.01], [2.41, 7.77, 39.3], [0.82, 6.85, 37.58], [2.41, 7.78, 34.24], [0.82, 6.87, 32.53], [2.41, 7.78, 30.81], [4.0, 6.84, 54.48], [-3.94, 7.76, 52.76], [4.0, 6.84, 51.05], [-3.95, 7.77, 47.71], [3.99, 6.85, 45.99], [-3.95, 7.77, 44.28], [4.0, 6.85, 41.01], [-3.94, 7.77, 39.3], [4.0, 6.85, 37.58], [-3.95, 7.78, 34.25], [4.0, 6.87, 32.52], [-3.92, 7.76, 30.84], [-2.35, 6.84, 54.48], [-0.77, 7.76, 52.76], [-2.35, 6.84, 51.05], [-0.78, 7.77, 47.71], [-2.36, 6.85, 45.99], [-0.78, 7.77, 44.28], [-2.36, 6.85, 41.01], [-0.77, 7.77, 39.3], [-2.36, 6.85, 37.58], [-0.76, 7.78, 34.25], [-2.35, 6.86, 32.56], [-0.78, 7.76, 30.84], [2.41, 4.09, 54.48], [4.0, 5.01, 52.76], [2.41, 4.09, 51.05], [3.99, 5.02, 47.71], [2.4, 4.1, 45.99], [3.99, 5.02, 44.28], [2.41, 4.1, 41.01], [4.0, 5.02, 39.3], [2.41, 4.1, 37.58], [3.99, 5.02, 34.22], [2.41, 4.11, 32.49], [4.02, 5.04, 30.82], [5.59, 4.09, 54.48], [-2.35, 5.01, 52.76], [5.59, 4.09, 51.05], [-2.36, 5.02, 47.71], [5.58, 4.1, 45.99], [-2.36, 5.02, 44.28], [5.59, 4.1, 41.01], [-2.36, 5.02, 39.3], [5.58, 4.1, 37.58], [-2.35, 5.01, 34.25], [5.6, 4.11, 32.52], [-2.35, 5.05, 30.84], [-0.76, 4.09, 54.48], [0.82, 5.01, 52.76], [-0.77, 4.09, 51.05], [0.81, 5.02, 47.71], [-0.78, 4.1, 45.99], [0.81, 5.02, 44.28], [-0.77, 4.1, 41.01], [0.82, 5.02, 39.3], [-0.77, 4.1, 37.58], [0.83, 5.02, 34.22], [-0.78, 4.11, 32.53], [0.8, 5.04, 30.82], [4.0, 1.34, 54.48], [5.59, 2.26, 52.76], [4.0, 1.34, 51.05], [5.58, 2.27, 47.71], [3.99, 1.35, 45.99], [5.58, 2.27, 44.28], [4.0, 1.35, 41.01], [5.58, 2.27, 39.3], [4.0, 1.35, 37.58], [5.59, 2.27, 34.24], [4.0, 1.35, 32.52], [5.59, 2.27, 30.81], [7.18, 1.34, 54.48], [-0.77, 2.26, 52.76], [7.17, 1.34, 51.05], [-0.78, 2.27, 47.71], [7.16, 1.35, 45.99], [-0.78, 2.27, 44.28], [7.17, 1.35, 41.01], [-0.77, 2.27, 39.3], [7.17, 1.35, 37.58], [-0.77, 2.27, 34.24], [7.17, 1.36, 32.52], [-0.77, 2.27, 30.81], [0.83, 1.34, 54.48], [2.41, 2.26, 52.76], [0.82, 1.34, 51.05], [2.4, 2.27, 47.71], [0.81, 1.35, 45.99], [2.4, 2.27, 44.28], [0.82, 1.35, 41.01], [2.41, 2.27, 39.3], [0.82, 1.35, 37.58], [2.41, 2.28, 34.22], [0.81, 1.35, 32.52], [2.41, 2.24, 30.82]], "relaxed_positions_A": [[-4.76, 8.25, 6.96], [2.38, 1.37, 7.61], [0.0, 2.75, 8.7], [2.39, 1.37, 10.58], [0.0, 2.75, 11.59], [0.0, 0.0, 12.56], [0.0, 2.75, 14.51], [0.0, 0.0, 15.48], [2.38, 1.38, 16.45], [0.0, 0.0, 18.4], [2.38, 1.38, 19.37], [0.0, 2.75, 20.34], [2.38, 1.38, 22.29], [0.0, 2.75, 23.26], [-4.76, 8.25, 24.29], [-0.02, 2.75, 26.18], [9.52, 0.0, 27.25], [2.39, 1.42, 28.02], [-2.38, 4.13, 6.96], [-0.0, 5.5, 7.61], [-2.38, 6.87, 8.7], [0.0, 5.5, 10.58], [-2.38, 6.88, 11.59], [-2.38, 4.13, 12.56], [-2.38, 6.88, 14.51], [-2.38, 4.13, 15.48], [0.0, 5.5, 16.45], [-2.38, 4.13, 18.4], [0.0, 5.5, 19.37], [-2.38, 6.88, 20.34], [0.0, 5.5, 22.29], [-2.38, 6.88, 23.26], [-2.38, 4.12, 24.28], [-2.39, 6.88, 26.22], [7.15, 4.12, 27.24], [0.05, 5.47, 28.02], [0.0, 8.25, 6.96], [7.15, 1.37, 7.61], [4.77, 2.75, 8.7], [7.15, 1.37, 10.58], [4.76, 2.75, 11.59], [4.76, 0.0, 12.56], [4.76, 2.75, 14.51], [4.76, 0.0, 15.48], [7.15, 1.38, 16.45], [4.76, 0.0, 18.4], [7.15, 1.38, 19.37], [4.76, 2.75, 20.34], [7.15, 1.38, 22.29], [4.76, 2.75, 23.26], [0.01, 8.25, 24.28], [4.77, 2.75, 26.18], [4.77, 0.0, 27.24], [7.15, 1.37, 28.07], [2.38, 4.13, 6.96], [4.76, 5.5, 7.61], [2.38, 6.87, 8.7], [4.77, 5.5, 10.58], [2.38, 6.88, 11.59], [2.38, 4.13, 12.56], [2.38, 6.88, 14.51], [2.38, 4.13, 15.48], [4.76, 5.5, 16.45], [2.38, 4.13, 18.4], [4.76, 5.5, 19.37], [2.38, 6.88, 20.34], [4.76, 5.5, 22.29], [2.38, 6.88, 23.26], [2.39, 4.12, 24.24], [2.38, 6.89, 26.18], [2.38, 4.13, 27.13], [4.73, 5.47, 28.02], [0.83, 6.85, 54.44], [2.41, 7.76, 52.72], [0.82, 6.85, 51.01], [2.4, 7.77, 47.67], [0.81, 6.86, 45.96], [2.4, 7.77, 44.24], [0.82, 6.86, 40.97], [2.41, 7.77, 39.26], [0.82, 6.86, 37.55], [2.41, 7.78, 34.28], [0.82, 6.86, 32.57], [2.41, 7.78, 30.84], [4.0, 6.85, 54.44], [-3.94, 7.76, 52.72], [4.0, 6.85, 51.01], [-3.95, 7.77, 47.67], [3.99, 6.86, 45.96], [-3.95, 7.77, 44.24], [4.0, 6.86, 40.97], [-3.94, 7.77, 39.26], [4.0, 6.86, 37.55], [-3.95, 7.78, 34.3], [4.0, 6.87, 32.56], [-3.92, 7.76, 30.87], [-2.35, 6.85, 54.44], [-0.76, 7.76, 52.72], [-2.35, 6.85, 51.01], [-0.77, 7.77, 47.67], [-2.36, 6.86, 45.96], [-0.77, 7.77, 44.24], [-2.35, 6.86, 40.97], [-0.77, 7.77, 39.26], [-2.35, 6.86, 37.55], [-0.75, 7.78, 34.3], [-2.35, 6.86, 32.61], [-0.78, 7.76, 30.87], [2.41, 4.1, 54.44], [4.0, 5.01, 52.72], [2.41, 4.1, 51.01], [3.99, 5.02, 47.67], [2.4, 4.11, 45.96], [3.99, 5.02, 44.24], [2.41, 4.11, 40.97], [4.0, 5.02, 39.26], [2.41, 4.1, 37.55], [3.99, 5.02, 34.26], [2.41, 4.11, 32.53], [4.03, 5.04, 30.83], [5.59, 4.1, 54.44], [-2.35, 5.01, 52.72], [5.59, 4.1, 51.01], [-2.36, 5.02, 47.67], [5.58, 4.11, 45.96], [-2.36, 5.02, 44.24], [5.59, 4.11, 40.97], [-2.35, 5.02, 39.26], [5.59, 4.1, 37.55], [-2.35, 5.01, 34.3], [5.6, 4.11, 32.56], [-2.35, 5.05, 30.87], [-0.76, 4.1, 54.44], [0.82, 5.01, 52.72], [-0.77, 4.1, 51.01], [0.81, 5.02, 47.67], [-0.77, 4.11, 45.96], [0.81, 5.02, 44.24], [-0.77, 4.11, 40.97], [0.82, 5.02, 39.26], [-0.77, 4.1, 37.55], [0.84, 5.02, 34.26], [-0.77, 4.11, 32.57], [0.8, 5.04, 30.83], [4.0, 1.35, 54.44], [5.59, 2.26, 52.72], [4.0, 1.34, 51.01], [5.58, 2.27, 47.67], [3.99, 1.36, 45.96], [5.58, 2.27, 44.24], [4.0, 1.36, 40.97], [5.59, 2.27, 39.26], [4.0, 1.35, 37.55], [5.59, 2.27, 34.27], [4.0, 1.35, 32.56], [5.59, 2.28, 30.84], [7.18, 1.35, 54.44], [-0.76, 2.26, 52.72], [7.18, 1.34, 51.01], [-0.77, 2.27, 47.67], [7.17, 1.36, 45.96], [-0.77, 2.27, 44.24], [7.17, 1.36, 40.97], [-0.77, 2.27, 39.26], [7.17, 1.35, 37.55], [-0.77, 2.27, 34.28], [7.18, 1.36, 32.56], [-0.76, 2.28, 30.84], [0.83, 1.35, 54.44], [2.41, 2.26, 52.72], [0.82, 1.34, 51.01], [2.4, 2.27, 47.67], [0.81, 1.36, 45.96], [2.4, 2.27, 44.24], [0.82, 1.36, 40.97], [2.41, 2.27, 39.26], [0.82, 1.35, 37.55], [2.41, 2.29, 34.26], [0.82, 1.35, 32.56], [2.41, 2.25, 30.83]], "largest_force_eV_per_A": 0.021}, "notes_on_the_results": {"warnings": ["r²SCAN all but closes Mg₂Sn's gap, so its edges are less sure.", "The joined cell has next to no gap in r²SCAN, so the offsets depend on how the states there are filled."]}, "run_times": ["structure search with the learned potential PET-MAD and D3 (180 atoms): 129 s on 16 vCPUs (AMD EPYC).", "r²SCAN+rVV10 potentials and edges of a bulk crystal in our DFT code, 2 runs (3 to 6 atoms): 4 to 6 s each on 16 vCPUs (AMD EPYC).", "HSE06 band edges of a bulk crystal in our DFT code, 2 runs (3 to 6 atoms): 6 to 15 s each on 16 vCPUs (AMD EPYC).", "r²SCAN+rVV10 relaxation of a slab in our DFT code, 3 runs (72 to 180 atoms): 54 to 943 s each on 16 vCPUs (Intel Xeon).", "r²SCAN+rVV10 single point of a slab in our DFT code (180 atoms): 428 s on 60 vCPUs (Intel Xeon).", "r²SCAN+rVV10 single point of a slab in our DFT code, 2 runs (72 to 108 atoms): 116 to 353 s each on 16 vCPUs (Intel Xeon)."]}